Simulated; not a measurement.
{"formula": "Ba3Rh2Al3", "space_group": "Pnma", "property": "plasma frequency and Fermi velocity", "method": {"name": "r²SCAN", "program": "The DFT code and BoltzTraP2 26.3.1", "known_error": "In our tests on 28 metals, its plasma frequencies missed the measured ones by 13% in the median and were mostly too high, most of all in the magnets Fe and FeSn, at 1.7 and 2.6 times the measured."}, "notes": ["BoltzTraP2 interpolated the bands from 825 irreducible k-points. The sums over the Fermi surface are at 300 K, without spin–orbit coupling. The plasma frequency is Drude's, unscreened. All electrons are taken to have one mean free path λ, which isn't calculated. Correlations that make electrons heavier are left out."], "caution": "The crystal's structure or ground state is in some doubt; see the notes after the results.", "structure": {"cell": {"a": 8.509, "b": 15.504, "c": 6.457}, "sites": [["Ba", "4c", 0.2112, 0.25, 0.0195], ["Ba", "8d", 0.0431, 0.1093, 0.5783], ["Rh", "8d", 0.1404, 0.591, 0.8532], ["Al", "4c", 0.3483, 0.25, 0.4835], ["Al", "8d", 0.1394, 0.0342, 0.094]], "relaxed_in": "r²SCAN", "starting_structure": "a guess, made by putting other elements into a known structure and scaling its cell"}, "values": {"plasma_frequency_eV": 1.69, "rms_fermi_velocity_1e5_m_per_s": 2.49, "resistivity_times_mean_free_path_1e-16_ohm_m2": 46.0, "lowest_plasma_frequency_eV": 1.14, "highest_plasma_frequency_eV": 2.04, "resistivity_times_mean_free_path_along_best_axis_1e-16_ohm_m2": 33.4, "resistivity_times_mean_free_path_along_worst_axis_1e-16_ohm_m2": 81.1}, "ground_state": {"method": "r²SCAN", "program": "dft", "energy_above_hull_meV_per_atom": 241, "magnetic_order": "none"}, "notes_on_the_results": {"notes": ["The plasma frequency is 2.04 eV along b, 1.77 along a and 1.14 along c, with a root mean square of 1.69. On their own k-mesh, these sums have 0.47 states per eV and atom at the Fermi level.", "The resistivity times λ is 33.4 × 10⁻¹⁶ Ω m² along b, 43.6 along a and 81.1 along c, with a harmonic mean of 46.0.", "The remaining notes are on the crystal's structure and ground state.", "The crystal's relaxation moved far from the starting structure."]}, "run_times": {"this_property": ["r²SCAN single point with band energies, 10 runs (32 atoms, 60 k-points): from 24 s (bands at 56 k-points) to 5.9 min (bands at 320 k-points) on 16 vCPUs, summing to 27 min.", "BoltzTraP2, band interpolation and Boltzmann transport, 5 runs (32 atoms, 14 bands): from 3 s (28 irreducible k-points) to 12 s (825 irreducible k-points) on 4 vCPUs (Intel Xeon), summing to 29 s.", "Together these used 7.3 vCPU-hours."]}}